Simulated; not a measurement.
{"formula": "FrKS", "space_group": "P4/nmm", "property": "orbital make-up of the electronic states", "method": {"name": "r²SCAN+rVV10, with Löwdin's projections of the states", "program": "our DFT code", "known_error": "In our tests on 61 crystals, our DFT code and VASP agreed within 0.05 eV on a centre and 1 point on a share nine times in ten, but another choice of orbitals often changes a share by 10 to 60% of itself, and typically moves a centre by 0.1 eV, or by 0.3 for an early metal's d and 0.7 for a metal's p."}, "notes": ["Our DFT code projects the states on free atoms' orbitals, made orthogonal by Löwdin's method, and our own script averages over energy, so counts and shares are approximate.", "A shell's centre is the mean energy of the middle 80% of its filled states, over all its element's atoms, and its marks are the means around their 10% and 90% points. Its count includes its share of the bonds, so a formally empty shell has one too.", "Energies are from the valence-band top, and states are counted down to −17 eV. A shell may have gaps between its marks, so its centre is a mean and needn't be a level. Weight in a distant band can pull a mark far out, and the centre too.", "The shares of the highest filled and the lowest empty state are means over any states that are degenerate with them. Those within 0.3 eV can differ, since a flatter band nearby can outweigh that state.", "The values leave out spin–orbit coupling.", "The remaining notes are on the crystal's structure and ground state.", "Nearly all the compounds of Fr from which the hull is built are copies of like elements' compounds, so a missing competing phase is likelier than usual.", "The gap in r²SCAN+rVV10 is typically 20 to 30% too narrow, by our tests."], "caution": "Some of these results are doubtful; see the notes after them.", "structure": {"origin_choice": 2, "cell": {"a": 5.11, "c": 8.271}, "sites": [["Fr", "2c", 0.25, 0.25, 0.3606], ["K", "2a", 0.75, 0.25, 0], ["S", "2c", 0.25, 0.25, 0.7806]], "relaxed_in": "r²SCAN+rVV10", "starting_structure": "a guess, made by putting other elements into another crystal's structure, with its cell estimated from like compounds, by learned potentials and a fit to DFT's volumes"}, "values": {"filled_shells": {"K 3p": {"electrons_per_atom": 6.0, "centre_eV": -13.3, "lower_mark_eV": -13.5, "upper_mark_eV": -13.1}, "S 3p": {"electrons_per_atom": 5.4, "centre_eV": -0.38, "lower_mark_eV": -0.8, "upper_mark_eV": -0.2}}, "shares_within_0.3_eV_of_the_valence_band_top_percent": {"S 3p": 93, "the rest": 7}, "shares_within_0.3_eV_of_the_conduction_band_bottom_percent": {"S 3p": 4, "the rest": 96}, "shares_of_the_highest_filled_state_percent": {"S 3p": 96, "the rest": 4}, "shares_of_the_lowest_empty_state_percent": {"the rest": 100}}, "ground_state": {"method": "r²SCAN+rVV10", "program": "our DFT code", "energy_above_hull_meV_per_atom": 13, "magnetic_order": "none"}, "notes_on_the_results": {"notes": ["The highest energy at which K 3p holds most of the states is −13.04 eV, and the next band begins 2.65 eV above that.", "The rest of the states lies in shells that aren't named, such as most elements' outer s, or in no orbital, as between the atoms. At the conduction-band bottom it is so large that the named shells are a poor description. Most metals' empty p shells aren't projected on, so their neighbours' counts and shares take in part of that weight.", "The remaining notes are on the crystal's structure and ground state.", "The crystal lies 13 meV per atom above another structure of this formula, one built by analogy in space group Pnma."]}, "run_times": {"this_property": ["Our DFT code, r²SCAN+rVV10 single point with density of states (6 atoms, 75 k-points, 847-point k-mesh for the density of states): 13 s on 16 vCPUs (Intel Xeon)."]}}